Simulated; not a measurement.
{"formula": "BaGa2Si2O8", "space_group": "P2_1/c", "property": "Bader charges", "method": {"name": "r²SCAN, with Bader's analysis of the density", "program": "our DFT code", "known_error": "In our tests on over 100 crystals, our DFT code's and VASP's mean charges of an element differed by 0.01 e in the median, and by about 0.3 e at most, in perchlorates, where our DFT code's match a calculation with all the electrons."}, "notes": ["A Bader charge is not an oxidation state: in a salt it's usually smaller, and in an alloy it also counts how the atoms share the space.", "Our own script averages the atoms' charges, and gives any maximum of the density on a bond between two like atoms of a non-metal or metalloid to those atoms.", "The remaining notes are on the crystal's structure and ground state.", "The gap in r²SCAN is typically 20 to 30% too narrow, by our tests."], "structure": {"cell": {"a": 8.637, "b": 9.747, "c": 9.165, "beta": 90.41}, "sites": [["Ba", "4e", 0.248, 0.0875, 0.1054], ["Ga", "4e", 0.0756, 0.6894, 0.0619], ["Ga", "4e", 0.4302, 0.0784, 0.7225], ["Si", "4e", 0.0613, 0.0856, 0.7358], ["Si", "4e", 0.4432, 0.6988, 0.0691], ["O", "4e", 0.0003, 0.0673, 0.3039], ["O", "4e", 0.0509, 0.6346, 0.631], ["O", "4e", 0.0552, 0.1875, 0.5965], ["O", "4e", 0.2366, 0.0885, 0.8032], ["O", "4e", 0.2735, 0.6543, 0.0123], ["O", "4e", 0.4324, 0.1888, 0.5634], ["O", "4e", 0.4471, 0.6421, 0.6262], ["O", "4e", 0.4975, 0.0961, 0.3003]], "relaxed_in": "r²SCAN", "starting_structure": "a guess, made by putting other elements into another crystal's structure, and relaxing or resizing it with learned potentials"}, "values": {"mean_charges_e": {"Ba": 1.7, "Ga": 2.0, "Si": 3.32, "O": -1.54}, "mean_basin_volumes_Å3": {"Ba": 25.5, "Ga": 8.8, "Si": 2.8, "O": 17.6}}, "ground_state": {"method": "r²SCAN", "program": "our DFT code", "energy_above_hull_meV_per_atom": 0, "magnetic_order": "none"}, "run_times": {"this_property": ["Our DFT code, r²SCAN single point with Bader charges (52 atoms, 54 k-points): 66 s on 16 vCPUs (Intel Xeon)."]}}